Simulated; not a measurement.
{"series": "Paramagnetic Ag on a cation's site, where that cation's formal charge and the defect's charge add to +4, with S = 3/2", "what_changes": "the host or the site, and with them perhaps the atom that holds the spin", "about": "These values are gathered from the members' own records, and the series may have further members that aren't given here. A pair of members is compared in the methods that have both. The methods disagree on it if two put it in opposite orders, each by more than any stated margin, and it's otherwise too close to tell if one is within that margin. Signs are counted likewise. A percentage is null where the mean size is within the margin. Agreement between methods doesn't show that they're right.", "quantities": [{"quantity": "the isotropic hyperfine coupling of ¹⁰⁷Ag, in MHz", "methods_and_checks": ["These are calculated by DFT in VASP, in HSE06, a dielectric-dependent PBE0, r²SCAN and PBEsol, all at HSE06's static structure, with no spin–orbit coupling. Even in the hybrids, a small isotropic part can be off by tens of per cent or more for that reason, as each record's tests on radicals show. Each cell has one k-point. For the same spin density a coupling goes as 1/S. Against measured couplings, HSE06's median error in size was 7% for nuclei other than transition-metal guests' own, which passed our check, and 39% for those, which missed it: d³ and d⁵ ions were too small, and the d⁷ and d⁸ ions of Co, Ni and Cu too large."], "members": [{"member": "Ag_Al(+1) in wurtzite AlN", "HSE06": 90.5, "DD-PBE0": 89.4, "r²SCAN": 70.7, "PBEsol": 38.0}, {"member": "Ag_Ga(+1) in wurtzite GaN", "HSE06": 97.1, "DD-PBE0": 84.1, "r²SCAN": 70.0, "PBEsol": 37.0}, {"member": "Ag_Ga(+1) in zinc-blende GaP", "note": "another state is close", "HSE06": 38.0, "DD-PBE0": 26.1, "r²SCAN": 27.7, "PBEsol": 12.5}, {"member": "Ag_Si(0) in β-Si₃N₄", "HSE06": 62.6, "DD-PBE0": 63.5, "r²SCAN": 46.9, "PBEsol": 25.4}], "agreement": {"margin": 1.0, "all methods": {"on_each_member's_sign": {"agree": 4, "disagree": 0}, "on_each_pair's_order": {"agree": 5, "disagree": 1}}, "DD-PBE0 against HSE06": {"on_each_member's_sign": {"agree": 4, "disagree": 0}, "on_each_pair's_order": {"agree": 5, "disagree": 1}, "mean_difference": -6.27, "mean_absolute_difference_as_percent_of_the_mean_size": 9.3, "mean_absolute_difference_in_changes_between_members_as_percent_of_their_mean_size": 25.6}, "r²SCAN against HSE06": {"on_each_member's_sign": {"agree": 4, "disagree": 0}, "on_each_pair's_order": {"agree": 5, "disagree": 0, "too_close_to_tell": 1}, "mean_difference": -18.2, "mean_absolute_difference_as_percent_of_the_mean_size": 25.3, "mean_absolute_difference_in_changes_between_members_as_percent_of_their_mean_size": 26.6}, "PBEsol against HSE06": {"on_each_member's_sign": {"agree": 4, "disagree": 0}, "on_each_pair's_order": {"agree": 5, "disagree": 0, "too_close_to_tell": 1}, "mean_difference": -43.8, "mean_absolute_difference_as_percent_of_the_mean_size": 60.8, "mean_absolute_difference_in_changes_between_members_as_percent_of_their_mean_size": 58.0}}}, {"quantity": "the net spin in the space that is nearer to the guest than to any other atom, in electrons", "methods_and_checks": ["These are calculated by DFT in VASP, in HSE06, a dielectric-dependent PBE0, r²SCAN and PBEsol, all at HSE06's static structure, with no spin–orbit coupling. Even in the hybrids, a small isotropic part can be off by tens of per cent or more for that reason, as each record's tests on radicals show. Each cell has one k-point. For the same spin density a coupling goes as 1/S. Against measured couplings, HSE06's median error in size was 7% for nuclei other than transition-metal guests' own, which passed our check, and 39% for those, which missed it: d³ and d⁵ ions were too small, and the d⁷ and d⁸ ions of Co, Ni and Cu too large."], "members": [{"member": "Ag_Al(+1) in wurtzite AlN", "HSE06": 0.56, "DD-PBE0": 0.563, "r²SCAN": 0.581, "PBEsol": 0.601}, {"member": "Ag_Ga(+1) in wurtzite GaN", "HSE06": 0.54, "DD-PBE0": 0.552, "r²SCAN": 0.552, "PBEsol": 0.554}, {"member": "Ag_Ga(+1) in zinc-blende GaP", "note": "another state is close", "HSE06": 0.364, "DD-PBE0": 0.349, "r²SCAN": 0.348, "PBEsol": 0.32}, {"member": "Ag_Si(0) in β-Si₃N₄", "HSE06": 0.721, "DD-PBE0": 0.723, "r²SCAN": 0.703, "PBEsol": 0.676}], "agreement": {"margin": 0.02, "all methods": {"on_each_member's_sign": {"agree": 4, "disagree": 0}, "on_each_pair's_order": {"agree": 5, "disagree": 0, "too_close_to_tell": 1}}, "DD-PBE0 against HSE06": {"on_each_member's_sign": {"agree": 4, "disagree": 0}, "on_each_pair's_order": {"agree": 5, "disagree": 0, "too_close_to_tell": 1}, "mean_difference": 0.0005, "mean_absolute_difference_as_percent_of_the_mean_size": 1.5, "mean_absolute_difference_in_changes_between_members_as_percent_of_their_mean_size": 7.5}, "r²SCAN against HSE06": {"on_each_member's_sign": {"agree": 4, "disagree": 0}, "on_each_pair's_order": {"agree": 5, "disagree": 0, "too_close_to_tell": 1}, "mean_difference": -0.00025, "mean_absolute_difference_as_percent_of_the_mean_size": 3.1, "mean_absolute_difference_in_changes_between_members_as_percent_of_their_mean_size": 13.3}, "PBEsol against HSE06": {"on_each_member's_sign": {"agree": 4, "disagree": 0}, "on_each_pair's_order": {"agree": 5, "disagree": 0, "too_close_to_tell": 1}, "mean_difference": -0.0085, "mean_absolute_difference_as_percent_of_the_mean_size": 6.6, "mean_absolute_difference_in_changes_between_members_as_percent_of_their_mean_size": 29.0}}}]}